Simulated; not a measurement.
{"formula": "ScHf3Ni4", "space_group": "Pm", "property": "orbital make-up of the electronic states", "method": {"name": "r²SCAN, with Löwdin's projections of the states", "program": "our DFT code", "known_error": "In our tests on 61 crystals, our DFT code and VASP agreed within 0.05 eV on a centre and 1 point on a share nine times in ten, but another choice of orbitals often changes a share by 10 to 60% of itself, and typically moves a centre by 0.1 eV, or by 0.3 for an early metal's d and 0.7 for a metal's p."}, "notes": ["Our DFT code projects the states on free atoms' orbitals, made orthogonal by Löwdin's method, and our own script averages over energy, so counts and shares are approximate.", "A shell's centre is the mean energy of the middle 80% of its filled states, over all its element's atoms, and its marks are the means around their 10% and 90% points. Its count includes its share of the bonds, so a formally empty shell has one too.", "Energies are from the Fermi level, and states are counted down to −12 eV, or −17 for Sc 3d and Hf 5d. A shell may have gaps between its marks, so its centre is a mean and needn't be a level. Weight in a distant band can pull a mark far out, and the centre too.", "Densities of states are of both spins, and are converged to about 5%, except beside narrow peaks and in dips. Those at the Fermi level are averaged over about 0.1 eV, so beside a steep edge they take in its tail.", "The rest of the states lies in shells that aren't named, such as most elements' outer s, or in no orbital, as between the atoms. Most metals' empty p shells aren't projected on, so their neighbours' counts and shares take in part of that weight.", "The d shell of Sc is wide enough to take in part of the neighbours' states, so its weight in the filled states and at the Fermi level can be too high.", "These states are calculated without spin–orbit coupling, which would split Hf 5d."], "structure": {"cell": {"a": 4.967, "b": 4.159, "c": 6.231, "beta": 90.99}, "sites": [["Sc", "1a", 0, 0, 0], ["Hf", "1a", 0.2136, 0, 0.4987], ["Hf", "1b", 0.4987, 0.5, 0.1353], ["Hf", "1b", 0.7114, 0.5, 0.6328], ["Ni", "1a", 0.4973, 0, 0.8558], ["Ni", "1a", 0.707, 0, 0.3526], ["Ni", "1b", 0.0012, 0.5, 0.2886], ["Ni", "1b", 0.2136, 0.5, 0.7714]], "relaxed_in": "r²SCAN", "starting_structure": "a guess, made by putting other elements into another crystal's structure, and relaxing or resizing it with learned potentials"}, "values": {"filled_shells": {"Sc 3d": {"electrons_per_atom": 1.9, "centre_eV": -2.12, "lower_mark_eV": -4.2, "upper_mark_eV": -0.3}, "Hf 5d": {"electrons_per_atom": 3.1, "centre_eV": -2.46, "lower_mark_eV": -4.4, "upper_mark_eV": -0.4}, "Ni 3d": {"electrons_per_atom": 8.8, "centre_eV": -2.37, "lower_mark_eV": -3.5, "upper_mark_eV": -1.4}}, "states_at_the_fermi_level_per_eV_per_atom": 0.66, "mean_states_per_eV_per_atom_in_ranges_from_the_fermi_level": {"−1.5 to 0 eV": 0.7, "−0.3 to 0 eV": 0.7, "0 to 0.3 eV": 0.6, "0 to 1.5 eV": 0.85}, "shares_at_the_fermi_level_percent": {"Hf 5d": 48, "Ni 3d": 21, "Sc 3d": 13, "the rest": 18}, "states_at_the_fermi_level_per_eV_per_atom_of_its_element": {"Sc 3d": 0.71, "Hf 5d": 0.84, "Ni 3d": 0.28}}, "ground_state": {"method": "r²SCAN", "program": "our DFT code", "energy_above_hull_meV_per_atom": 12, "magnetic_order": "none"}, "notes_on_the_results": {"notes": ["Within 1.5 eV of the Fermi level the density of states, per eV and atom and averaged over about 0.1 eV, is highest (1.64) at the lower end of that range. Within 1.5 eV of the Fermi level it is lowest (0.54) at −0.70 eV."]}, "run_times": {"this_property": ["Our DFT code, r²SCAN single point with density of states (8 atoms, 378 k-points, 2,288-point k-mesh for the density of states): 87 s on 16 vCPUs (AMD EPYC)."]}}